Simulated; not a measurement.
{"material": "amorphous Sb₁₆Si₁₀S₆₆.₆Te₇.₄", "family": "chalcogenide glasses", "design": {"Ge": 0, "As": 0, "Sb": 16, "Si": 10, "Ga": 0, "chalcogens": {"S": 90, "Te": 10}}, "nominal_atomic_percent": {"Sb": 16, "Si": 10, "S": 66.6, "Te": 7.4}, "method": "One small cell of this glass. Two learned potentials were used, both NEPs fitted to r²SCAN-D3. The second is the first, fitted further with 1,739 structures of Sb with S, Se or Te. The second quenched this cell from the melt, at the density of its own larger glasses. The first's quench, which is also among the runs, only gave the glass's own record its density. r²SCAN-D3 in the DFT code relaxed the atoms without spin, with the volume held, and HSE06 was run on the result. A gap lies between a cell's highest filled and lowest empty levels at Γ. The gap without tail states leaves about four orbitals per hundred atoms out of each band. The formation energy is from the elements' crystals, with no correction. The quench is many orders of magnitude faster than any real melt's, and the glass has no hydrogen or pores, so a deposited film may be denser or lighter. This composition may crystallise or unmix when it is really melted. The potentials' structures are approximate, which can leave the gaps a little too narrow, and the second's haven't been compared with measurements. No glass with Sb and without Ge was compared with measurements.", "check_against_measurements": "None of these values has been checked against measurements.", "atoms_in_the_cell": {"S": 52, "Sb": 12, "Si": 8, "Te": 6}, "shows_crystalline_order": false, "formation_energy_ev_per_atom": -0.229, "r2scan_gap_ev": null, "r2scan_gap_without_tail_states_ev": 1.832, "hse06_gap_ev": null, "hse06_gap_without_tail_states_ev": 2.406, "relaxation": {"converged": true, "largest_force_left_ev_per_angstrom": 0.034}, "structure_from_the_learned_potential": {"cubic_cell_side_angstrom": 13.083, "positions_angstrom": {"S": [[0.308, 7.819, 8.39], [10.953, 12.054, 10.601], [0.805, 0.893, 8.568], [5.824, 12.729, 11.398], [12.88, 9.821, 8.209], [9.664, 3.089, 2.783], [11.309, 5.463, 4.462], [5.318, 9.322, 6.579], [6.635, 9.672, 12.369], [2.839, 2.147, 2.856], [3.513, 11.551, 2.782], [1.314, 6.014, 5.445], [10.654, 8.247, 1.041], [7.365, 4.802, 9.483], [11.734, 6.815, 7.669], [3.32, 3.019, 7.228], [8.659, 7.035, 11.527], [7.881, 11.681, 6.06], [8.202, 7.317, 5.344], [8.023, 0.189, 1.743], [0.897, 4.462, 8.781], [12.125, 6.092, 11.65], [8.957, 5.98, 9.769], [9.226, 11.371, 11.38], [7.185, 10.029, 1.218], [9.443, 10.428, 3.602], [11.392, 0.797, 0.884], [3.931, 5.13, 1.055], [9.397, 1.477, 9.172], [12.543, 11.999, 5.777], [0.354, 12.285, 3.914], [10.316, 3.735, 12.22], [8.663, 3.607, 6.229], [5.897, 1.456, 10.458], [12.018, 8.756, 4.947], [3.887, 4.878, 10.351], [13.014, 2.54, 5.937], [3.762, 6.402, 7.454], [2.186, 9.803, 5.571], [10.471, 12.861, 8.773], [8.712, 2.484, 12.516], [2.658, 0.608, 9.507], [3.349, 0.044, 5.65], [5.691, 2.362, 0.774], [6.917, 10.445, 9.139], [0.682, 9.306, 12.394], [0.87, 6.844, 1.722], [7.53, 10.937, 4.136], [2.069, 12.456, 11.034], [0.705, 3.521, 0.133], [2.383, 2.497, 12.561], [8.755, 8.401, 7.002]], "Sb": [[6.962, 5.36, 6.277], [12.103, 2.075, 11.972], [4.602, 10.861, 8.377], [4.59, 0.56, 3.567], [6.092, 4.669, 12.946], [10.908, 8.203, 11.664], [12.912, 9.057, 1.635], [1.256, 6.858, 12.364], [0.298, 4.212, 4.113], [7.864, 2.34, 4.283], [9.35, 11.246, 1.167], [5.26, 6.687, 9.419]], "Si": [[2.982, 4.732, 8.457], [1.239, 2.753, 7.581], [3.675, 2.992, 1.101], [12.43, 6.776, 5.661], [2.308, 11.653, 4.522], [0.163, 10.034, 6.146], [7.283, 9.92, 7.133], [9.454, 1.635, 1.249]], "Te": [[6.012, 4.507, 3.683], [3.823, 12.456, 12.753], [7.143, 0.944, 8.43], [4.656, 8.277, 12.637], [3.441, 8.957, 10.142], [7.66, 5.883, 1.868]]}}, "structure_relaxed_by_dft": {"cubic_cell_side_angstrom": 13.083, "positions_angstrom": {"S": [[0.443, 7.775, 7.976], [10.936, 12.168, 10.269], [0.505, 0.961, 8.52], [5.286, 12.1, 11.813], [0.115, 9.829, 7.817], [9.821, 3.058, 2.944], [11.153, 5.657, 4.11], [5.578, 9.138, 7.012], [7.248, 9.196, 12.669], [2.717, 2.419, 3.395], [4.132, 11.961, 2.799], [1.28, 5.903, 5.067], [10.451, 8.164, 0.318], [7.376, 4.419, 9.637], [11.812, 6.815, 7.338], [3.177, 2.823, 7.101], [8.491, 7.201, 10.722], [7.423, 12.012, 6.343], [8.777, 7.758, 5.591], [8.081, 0.186, 1.725], [0.914, 4.469, 8.67], [12.042, 5.76, 11.245], [8.92, 5.707, 9.345], [10.037, 10.806, 11.496], [7.415, 9.826, 1.563], [9.391, 10.787, 4.07], [11.363, 1.206, 0.57], [3.785, 5.093, 1.237], [8.723, 1.239, 8.947], [12.898, 12.041, 5.353], [0.79, 12.276, 3.524], [9.804, 4.287, 12.512], [9.209, 3.962, 6.428], [5.675, 0.985, 11.177], [12.255, 8.788, 4.515], [4.041, 4.571, 10.192], [12.717, 2.551, 5.884], [3.846, 6.226, 7.314], [2.469, 9.716, 5.124], [9.83, 12.601, 8.598], [8.447, 2.729, 12.753], [2.323, 0.673, 9.548], [3.342, 12.978, 5.876], [5.342, 2.139, 1.192], [7.204, 10.585, 9.527], [0.436, 8.986, 11.759], [0.667, 6.953, 1.493], [7.383, 11.086, 4.508], [1.889, 11.947, 10.491], [0.647, 3.903, 0.341], [2.045, 2.41, 13.01], [9.196, 9.013, 7.178]], "Sb": [[7.71, 5.874, 6.817], [11.843, 3.124, 11.84], [4.813, 10.588, 8.976], [4.635, 0.965, 4.065], [5.917, 4.342, 0.052], [10.863, 8.366, 10.972], [12.672, 9.066, 0.965], [1.102, 6.401, 12.212], [0.004, 4.127, 3.943], [8.05, 2.82, 4.617], [9.465, 11.219, 1.631], [5.428, 6.409, 9.229]], "Si": [[3.011, 4.573, 8.334], [1.051, 2.731, 7.424], [3.433, 3.017, 1.488], [12.449, 6.806, 5.287], [2.684, 11.69, 4.339], [0.425, 10.026, 5.703], [7.388, 10.142, 7.456], [9.474, 1.716, 1.291]], "Te": [[6.314, 5.14, 4.128], [3.002, 12.185, 12.598], [6.301, 0.995, 8.876], [5.405, 7.708, 13.016], [3.794, 8.504, 10.651], [7.485, 6.028, 1.792]]}}, "notes_on_the_results": {"why_null": "Values of r2scan_gap_ev and hse06_gap_ev that aren't known to be sound are left out."}, "run_times": ["the first learned potential's quench at 0.5 K/ps in LAMMPS, 4 melts to a run, 4 runs (399 to 401 atoms): 6,005 to 6,737 s each on 4 vCPUs (AMD EPYC).", "the second learned potential's quench at 0.5 K/ps in LAMMPS, 16 melts to a run: 4,728 s on 16 vCPUs (Intel Xeon).", "the second learned potential's quench of small cells in LAMMPS, 6 cells to a run: 139 s on 8 vCPUs (AMD EPYC).", "r²SCAN-D3 relaxation of the atoms in the DFT code, 6 cells to a run: 246 s on 16 vCPUs (AMD EPYC).", "HSE06 single point, 6 cells to a run: 165 s on 16 vCPUs (Intel Xeon).", "r²SCAN-D3 single point, 6 cells to a run: 88 s on 16 vCPUs (Intel Xeon)."]}